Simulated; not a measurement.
{"material": "Fd-3m MgAl₂O₄(111) on Cm ScAl₃N₄(010) [wurtzite (11-20)]", "family": "junctions of semiconductors and insulators", "design": {"substrate": "ScAl3N4", "film": "MgAl2O4", "fit": 1}, "method": "One abrupt interface between two stoichiometric slabs in vacuum, at 0 K, with the film strained to the substrate. Indices are on the axes of each space group's standard setting. Each crystal was relaxed beforehand in r²SCAN+rVV10 in VASP. The learned potential PET-MAD ranked its faces and endings, and with D3 chose the arrangement, and but for magnetic metals and some other magnets set the film's thinning and inner displacements and each slab's far face, which DFT holds as they are. r²SCAN+rVV10 in our DFT code (PAW, 480 eV, dipole correction) relaxed up to 6 Å on each side of the interface, and the same atoms of each slab alone, for up to three pairs of endings. The values are those of the pair with the highest work of separation less the cost of its two cuts, which is the potential's less what the bare slabs gain in DFT. Band edges are those of the unstrained bulk crystals in HSE06, plus any spin–orbit shift from r²SCAN in VASP, lined up by the atoms' potentials in each slab's middle, and followed to the interface along any field there.", "check_against_measurements": {"summary": "The valence offsets were compared with published measurements on 103 pairs, whatever face was measured, and the conduction offsets on 40, many of them derived from measured gaps. They were 0.91 and 0.93 eV off (root mean square). Half of the valence offsets were within 0.38 eV, but 19 missed by over 1 eV, and the worst by 3.9 eV. Sorted afterwards, those with a face that is said to be made neutral by a partly filled plane, or with a warning of a field, did no better than predicting no change, and those with a gap of over 6 eV were about 1.2 eV off. The work and the dipole are unchecked. About a fifth of the library was added after this comparison: most of its magnets, ordered alloys and semimetals, every crystal of over 24 atoms, and those with Pr, Nd or a noble gas.", "properties": {"valence offset": {"bar": "missed, with a mean error in a change of 0.92 eV, against a bar of 0.35 and 1.76 for predicting no change", "least_change_taken_as_resolved": "0.95 eV"}, "conduction offset": {"bar": "missed, with a mean error in a change of 0.70 eV, against a bar of 0.35 and 1.42 for predicting no change", "least_change_taken_as_resolved": "0.95 eV"}}}, "known_limit": "Our DFT code often warns that a k-mesh, which is shifted off Γ, lacks the crystal's symmetry. For 107 bulk crystals with that warning, the HSE06 gaps were within 0.1 eV of VASP's. Its effect on the slabs is untested.", "warnings": ["ScAl₃N₄ is a small ordered cell, which stands for a crystal whose mixed atoms are usually disordered. Its gap and band edges may differ from a random one's by a few tenths of an eV.", "Nothing tests how far the two crystals would react in time, or whether this interface could be grown. Other faces, endings or oxygen contents can give very different values."], "caution": "Some of these results are doubtful; see the notes after them.", "substrate": {"formula": "ScAl3N4", "space_group": "Cm", "lattice_lengths_A": [11.554, 3.202, 5.592], "face": "(010)", "cells_in_the_ending": 1, "outer_planes_before_relaxing": "ScAl₃N₄, ScAl₃N₄ at 1.6 Å", "on_the_relaxed_bare_face": "each element's outermost atom lies at a depth of 0.0 Å for Sc, 0.1 Å for N and 0.4 Å for Al", "hse06_gap_eV": 5.04, "r2scan_rvv10_gap_without_spin_orbit_coupling_eV": 4.23, "spin_orbit_coupling_included": false, "bare_ionisation_energy_eV": 6.02, "bare_electron_affinity_eV": 0.98}, "film": {"formula": "MgAl2O4", "space_group": "Fd-3m", "lattice_lengths_A": [8.062, 8.062, 8.062], "face": "(111)", "cells_in_the_ending": 2, "outer_planes_before_relaxing": "Al, Mg₂ at 0.6 Å, O₈ at 1.3 Å, Al₆ at 2.3 Å", "on_the_relaxed_bare_face": "each element's outermost atom lies at a depth of 0.0 Å for Al, 0.3 Å for Mg and 0.6 Å for O", "note": "The lattice lengths are the unstrained crystal's, and the bare levels the strained film's.", "hse06_gap_eV": 7.27, "r2scan_rvv10_gap_without_spin_orbit_coupling_eV": 6.22, "spin_orbit_coupling_included": false, "bare_ionisation_energy_eV": 5.37, "bare_electron_affinity_eV": -1.9}, "fit": "2 cells of MgAl₂O₄(111) on 1 of ScAl₃N₄(010), with [1-10] along [001], in 56.5 Å² and 208 atoms; the film is strained by +2.4% and −1.9% in the plane and +0.0% along its normal", "values": {"valence_offset_eV": -0.94, "conduction_offset_eV": 1.29, "work_of_separation_J_per_m2": 2.53, "shortest_distance_across_A": 1.76, "interface_dipole_eV": -1.59, "alignment": "straddling (type I), with the lower conduction edge in ScAl₃N₄ and the higher valence edge in ScAl₃N₄"}, "standard_errors": {"valence_offset_eV": 0.1, "conduction_offset_eV": 0.1, "interface_dipole_eV": 0.1}, "definitions": {"valence_offset_eV": "The film's valence edge less the substrate's.", "conduction_offset_eV": "The film's conduction edge less the substrate's.", "work_of_separation_J_per_m2": "The energy to part the interface into two relaxed slabs, with the film still strained.", "shortest_distance_across_A": "The shortest distance between an atom of the substrate and one of the film.", "interface_dipole_eV": "How far joining raises the film's levels against the substrate's, from where a common vacuum level puts them.", "standard_errors": "Rough allowances for tied endings, a field in a slab, charge in r²SCAN's bands or a semimetal's gap on the k-mesh. They aren't statistical, and leave out the method's own error."}, "search": ["the learned potential PET-MAD, with D3's dispersion, relaxed 32 placings, and has a work of separation of 2.61 J/m² for this one", "ScAl₃N₄ ends, before relaxing and in one cell of its face, in ScAl₃N₄, ScAl₃N₄ at 1.6 Å", "MgAl₂O₄(111) is made neutral by a partly filled outer plane, and ends, before relaxing and in 2 cells of its face, in Al, Mg₂ at 0.6 Å, O₈ at 1.3 Å, Al₆ at 2.3 Å", "ScAl₃N₄'s indices are on its ordered cell's axes, and its (010) is the (11-20) face of its parent wurtzite"], "other_endings": [], "bonding": "shortest distance across 1.76 Å (Al–N, the film's atom first); contacts within 1.17 times their covalent radii and 0.7 Å of both atoms' shortest: Al–N 1.8 per nm² at 1.76 Å, O–Al 1.8 per nm² at 1.95 Å, Mg–N 3.5 per nm² at 2.09–2.24 Å, O–Sc 5.3 per nm² at 2.21–2.68 Å, Mg–Al 3.5 per nm² at 2.77–2.86 Å", "structure": {"cell_A": [[5.592, 0.0, 0.0], [0.0, 10.111, 0.0], [0.0, 0.0, 50.4]], "symbols": "Sc Al Al Al N N N N Sc Al Al Al N N N N Sc Al Al Al N N N N Sc Al Al Al N N N N Sc Al Al Al N N N N Sc Al Al Al N N N N Sc Al Al Al N N N N Sc Al Al Al N N N N Sc Al Al Al N N N N Sc Al Al Al N N N N Sc Al Al Al N N N N Sc Al Al Al N N N N Al Mg Mg O O O O O O O O Al Al Al Al Al Al O O O O O O O O Mg Mg Al Al Mg Mg O O O O O O O O Al Al Al Al Al Al O O O O O O O O Mg Mg Al Al Mg Mg O O O O O O O O Al Al Al Al Al Al O O O O O O O O Mg Mg Al Al Mg Mg O O O O O O O O Al Al Al Al Al Al O O O O O O O O Mg Mg Al", "substrate_atoms": 96, "positions_from_the_learned_potential_A": [[2.72, 4.99, 6.57], [4.48, 2.71, 7.15], [3.01, 0.13, 7.02], [4.41, 7.66, 7.06], [4.64, 4.47, 6.86], [2.86, 1.93, 6.94], [4.55, 9.41, 6.65], [2.78, 6.93, 6.93], [0.03, 10.06, 8.25], [1.87, 7.6, 8.39], [5.57, 5.1, 8.34], [1.83, 2.55, 8.39], [2.0, 9.51, 8.39], [0.0, 7.06, 8.4], [1.73, 4.41, 8.27], [0.01, 2.03, 8.44], [2.77, 5.04, 9.92], [4.69, 2.62, 10.03], [2.84, 0.04, 9.99], [4.64, 7.6, 10.02], [4.78, 4.52, 9.99], [2.82, 2.01, 10.0], [4.58, 9.48, 9.92], [2.78, 7.12, 10.01], [0.0, 10.11, 11.58], [1.91, 7.68, 11.58], [0.04, 5.11, 11.58], [1.86, 2.54, 11.58], [2.0, 9.58, 11.58], [0.04, 7.07, 11.58], [1.76, 4.41, 11.58], [0.0, 2.08, 11.58], [2.8, 5.05, 13.18], [4.7, 2.63, 13.18], [2.83, 0.05, 13.18], [4.66, 7.6, 13.18], [4.79, 4.53, 13.18], [2.84, 2.01, 13.18], [4.55, 9.47, 13.18], [2.8, 7.13, 13.18], [0.0, 10.11, 14.78], [1.91, 7.68, 14.78], [0.04, 5.11, 14.78], [1.86, 2.54, 14.78], [2.0, 9.58, 14.78], [0.04, 7.07, 14.78], [1.76, 4.41, 14.78], [0.0, 2.08, 14.78], [2.8, 5.05, 16.38], [4.7, 2.63, 16.38], [2.83, 0.05, 16.38], [4.66, 7.6, 16.38], [4.79, 4.53, 16.38], [2.84, 2.01, 16.38], [4.55, 9.47, 16.38], [2.8, 7.13, 16.38], [0.0, 10.11, 17.98], [1.91, 7.68, 17.98], [0.04, 5.11, 17.98], [1.86, 2.54, 17.98], [2.0, 9.58, 17.98], [0.04, 7.07, 17.98], [1.76, 4.41, 17.98], [0.0, 2.08, 17.98], [2.8, 5.08, 19.55], [4.68, 2.6, 19.53], [2.83, 0.01, 19.6], [4.66, 7.64, 19.6], [4.77, 4.52, 19.54], [2.83, 1.99, 19.53], [4.59, 9.5, 19.66], [2.8, 7.15, 19.62], [5.57, 10.09, 21.37], [1.89, 7.69, 21.25], [0.04, 5.13, 21.06], [1.82, 2.54, 21.02], [1.98, 9.56, 21.2], [0.02, 7.07, 21.22], [1.77, 4.44, 21.19], [5.58, 2.06, 21.09], [2.89, 5.15, 22.72], [4.59, 2.54, 22.65], [2.77, 10.09, 22.84], [4.66, 7.66, 22.9], [4.77, 4.45, 22.61], [2.79, 1.96, 22.59], [4.53, 9.48, 23.05], [2.79, 7.19, 22.97], [5.34, 0.08, 24.94], [1.81, 7.92, 24.61], [0.26, 5.17, 23.83], [1.49, 2.52, 23.74], [1.78, 9.76, 24.37], [0.15, 6.9, 24.29], [1.78, 4.27, 24.19], [5.48, 1.94, 24.13], [5.07, 2.69, 43.83], [5.07, 6.09, 43.46], [2.28, 0.82, 43.34], [0.93, 6.91, 42.75], [5.07, 4.22, 43.04], [3.62, 6.91, 42.75], [3.77, 1.92, 43.05], [2.27, 9.24, 42.78], [0.79, 1.92, 43.04], [5.07, 9.45, 42.74], [2.27, 4.37, 42.72], [0.94, 3.62, 41.73], [5.07, 0.87, 41.75], [3.61, 3.62, 41.73], [3.67, 8.51, 41.89], [2.27, 6.11, 41.88], [0.88, 8.51, 41.89], [5.07, 2.7, 40.96], [2.27, 7.71, 40.79], [3.56, 5.1, 40.63], [5.07, 8.02, 40.63], [0.99, 5.1, 40.63], [0.74, 0.15, 40.65], [2.28, 2.87, 40.65], [3.81, 0.15, 40.65], [5.07, 6.18, 40.07], [2.27, 1.04, 40.0], [5.07, 9.49, 39.47], [2.28, 4.47, 39.43], [5.07, 2.74, 38.93], [2.28, 7.81, 38.9], [1.02, 3.73, 38.21], [5.07, 0.9, 38.23], [3.53, 3.73, 38.21], [3.81, 8.79, 38.21], [2.27, 5.96, 38.23], [0.74, 8.78, 38.21], [5.07, 6.17, 38.09], [2.27, 1.12, 38.09], [0.88, 0.26, 37.12], [5.07, 7.84, 37.12], [3.67, 0.26, 37.12], [3.67, 5.32, 37.12], [2.27, 2.79, 37.12], [0.88, 5.32, 37.12], [5.07, 9.51, 36.14], [2.28, 4.46, 36.14], [3.53, 1.85, 36.02], [5.07, 4.67, 36.01], [1.01, 1.85, 36.02], [0.74, 6.9, 36.02], [2.28, 9.73, 36.01], [3.81, 6.9, 36.02], [5.07, 2.82, 35.38], [2.27, 7.87, 35.38], [5.07, 6.16, 34.79], [2.27, 1.1, 34.79], [5.07, 9.5, 34.2], [2.28, 4.44, 34.2], [1.02, 0.36, 33.56], [5.07, 7.64, 33.58], [3.53, 0.36, 33.56], [3.81, 5.42, 33.56], [2.27, 2.59, 33.58], [0.74, 5.41, 33.56], [5.07, 2.8, 33.44], [2.27, 7.86, 33.44], [0.88, 7.0, 32.46], [5.07, 4.47, 32.46], [3.67, 7.0, 32.46], [3.67, 1.95, 32.46], [2.27, 9.53, 32.46], [0.88, 1.94, 32.46], [5.07, 6.14, 31.49], [2.28, 1.09, 31.49], [3.53, 8.59, 31.37], [5.07, 1.3, 31.35], [1.01, 8.59, 31.37], [0.74, 3.53, 31.37], [2.27, 6.36, 31.35], [3.81, 3.53, 31.37], [5.07, 9.58, 30.73], [2.27, 4.5, 30.71], [5.06, 2.8, 30.18], [2.28, 7.88, 30.1], [5.06, 6.22, 29.55], [2.27, 1.07, 29.53], [1.02, 7.17, 28.86], [5.06, 4.35, 29.01], [3.52, 7.16, 28.82], [3.8, 2.09, 28.98], [2.28, 9.34, 28.85], [0.74, 2.12, 29.0], [5.05, 9.63, 28.82], [2.3, 4.54, 28.76], [0.82, 3.64, 27.92], [5.07, 1.2, 27.81], [3.72, 3.62, 27.9], [3.71, 8.84, 27.71], [2.26, 6.27, 27.8], [0.82, 8.83, 27.76], [5.08, 2.88, 26.95], [2.22, 7.8, 26.53], [3.54, 5.3, 26.65], [5.07, 8.18, 26.75], [0.95, 5.28, 26.8], [0.8, 0.34, 26.88], [2.29, 2.95, 26.75], [3.86, 0.31, 26.71], [5.07, 6.42, 26.19], [2.3, 1.01, 26.03], [2.22, 4.46, 25.88]], "relaxed_positions_A": [[2.72, 4.99, 6.57], [4.48, 2.71, 7.15], [3.01, 0.13, 7.02], [4.41, 7.66, 7.06], [4.64, 4.47, 6.86], [2.86, 1.93, 6.94], [4.55, 9.41, 6.65], [2.78, 6.93, 6.93], [0.03, 10.06, 8.25], [1.87, 7.6, 8.39], [5.57, 5.1, 8.34], [1.83, 2.55, 8.39], [2.0, 9.51, 8.39], [0.0, 7.06, 8.4], [1.73, 4.41, 8.27], [0.01, 2.03, 8.44], [2.77, 5.04, 9.92], [4.69, 2.62, 10.03], [2.84, 0.04, 9.99], [4.64, 7.6, 10.02], [4.78, 4.52, 9.99], [2.82, 2.01, 10.0], [4.58, 9.48, 9.92], [2.78, 7.12, 10.01], [0.0, 10.11, 11.58], [1.91, 7.68, 11.58], [0.04, 5.11, 11.58], [1.86, 2.54, 11.58], [2.0, 9.58, 11.58], [0.04, 7.07, 11.58], [1.76, 4.41, 11.58], [0.0, 2.08, 11.58], [2.8, 5.05, 13.18], [4.7, 2.63, 13.18], [2.83, 0.05, 13.18], [4.66, 7.6, 13.18], [4.79, 4.53, 13.18], [2.84, 2.01, 13.18], [4.55, 9.47, 13.18], [2.8, 7.13, 13.18], [0.0, 10.11, 14.78], [1.91, 7.68, 14.78], [0.04, 5.11, 14.78], [1.86, 2.54, 14.78], [2.0, 9.58, 14.78], [0.04, 7.07, 14.78], [1.76, 4.41, 14.78], [0.0, 2.08, 14.78], [2.8, 5.05, 16.38], [4.7, 2.63, 16.38], [2.83, 0.05, 16.38], [4.66, 7.6, 16.38], [4.79, 4.53, 16.38], [2.84, 2.01, 16.38], [4.55, 9.47, 16.38], [2.8, 7.13, 16.38], [0.0, 10.11, 17.98], [1.91, 7.68, 17.98], [0.04, 5.11, 17.98], [1.86, 2.54, 17.98], [2.0, 9.58, 17.98], [0.04, 7.07, 17.98], [1.76, 4.41, 17.98], [0.0, 2.08, 17.98], [2.8, 5.08, 19.56], [4.68, 2.6, 19.54], [2.83, 0.02, 19.6], [4.66, 7.64, 19.61], [4.77, 4.52, 19.54], [2.83, 2.0, 19.53], [4.59, 9.51, 19.66], [2.8, 7.14, 19.62], [5.57, 10.08, 21.39], [1.89, 7.69, 21.25], [0.03, 5.13, 21.07], [1.82, 2.54, 21.03], [1.98, 9.56, 21.19], [0.01, 7.08, 21.22], [1.76, 4.45, 21.19], [5.58, 2.05, 21.1], [2.86, 5.16, 22.74], [4.57, 2.54, 22.66], [2.77, 10.08, 22.84], [4.66, 7.65, 22.92], [4.75, 4.45, 22.62], [2.78, 1.94, 22.59], [4.52, 9.47, 23.06], [2.78, 7.19, 22.96], [5.32, 0.08, 24.98], [1.8, 7.92, 24.64], [0.22, 5.12, 23.89], [1.5, 2.47, 23.77], [1.77, 9.77, 24.37], [0.15, 6.87, 24.29], [1.77, 4.24, 24.2], [5.45, 1.94, 24.13], [5.08, 2.69, 43.85], [5.08, 6.1, 43.49], [2.29, 0.82, 43.36], [0.94, 6.91, 42.78], [5.08, 4.22, 43.07], [3.63, 6.91, 42.78], [3.78, 1.92, 43.07], [2.28, 9.24, 42.8], [0.8, 1.92, 43.07], [5.08, 9.46, 42.76], [2.29, 4.37, 42.75], [0.95, 3.63, 41.76], [5.08, 0.88, 41.78], [3.62, 3.63, 41.76], [3.68, 8.52, 41.92], [2.29, 6.11, 41.91], [0.89, 8.52, 41.91], [5.08, 2.71, 40.98], [2.29, 7.71, 40.82], [3.57, 5.11, 40.66], [5.08, 8.03, 40.65], [1.0, 5.1, 40.66], [0.75, 0.15, 40.67], [2.29, 2.88, 40.68], [3.82, 0.16, 40.67], [5.08, 6.19, 40.1], [2.29, 1.04, 40.03], [5.08, 9.49, 39.5], [2.29, 4.47, 39.45], [5.08, 2.75, 38.96], [2.29, 7.81, 38.92], [1.03, 3.73, 38.24], [5.08, 0.91, 38.25], [3.55, 3.73, 38.23], [3.82, 8.79, 38.24], [2.28, 5.96, 38.25], [0.75, 8.79, 38.23], [5.08, 6.18, 38.12], [2.28, 1.12, 38.12], [0.89, 0.26, 37.14], [5.08, 7.85, 37.14], [3.68, 0.26, 37.14], [3.68, 5.32, 37.14], [2.28, 2.79, 37.14], [0.89, 5.32, 37.14], [5.08, 9.52, 36.16], [2.29, 4.46, 36.16], [3.54, 1.85, 36.05], [5.08, 4.67, 36.03], [1.02, 1.85, 36.05], [0.75, 6.9, 36.05], [2.29, 9.73, 36.03], [3.82, 6.91, 36.05], [5.08, 2.82, 35.4], [2.28, 7.88, 35.4], [5.08, 6.16, 34.81], [2.29, 1.11, 34.81], [5.08, 9.5, 34.23], [2.29, 4.44, 34.23], [1.03, 0.36, 33.58], [5.08, 7.65, 33.6], [3.55, 0.36, 33.58], [3.82, 5.42, 33.58], [2.28, 2.59, 33.6], [0.75, 5.42, 33.58], [5.08, 2.81, 33.47], [2.28, 7.86, 33.47], [0.89, 7.0, 32.49], [5.08, 4.48, 32.49], [3.68, 7.0, 32.49], [3.68, 1.95, 32.49], [2.28, 9.53, 32.49], [0.89, 1.95, 32.49], [5.08, 6.15, 31.51], [2.29, 1.09, 31.51], [3.54, 8.59, 31.39], [5.08, 1.3, 31.38], [1.03, 8.59, 31.39], [0.75, 3.53, 31.39], [2.29, 6.36, 31.38], [3.82, 3.54, 31.39], [5.08, 9.58, 30.76], [2.28, 4.51, 30.74], [5.08, 2.8, 30.21], [2.29, 7.88, 30.13], [5.07, 6.22, 29.58], [2.28, 1.07, 29.57], [1.03, 7.17, 28.87], [5.07, 4.35, 29.02], [3.54, 7.16, 28.82], [3.81, 2.09, 29.0], [2.3, 9.34, 28.86], [0.76, 2.12, 29.02], [5.06, 9.63, 28.84], [2.31, 4.55, 28.77], [0.83, 3.63, 27.94], [5.09, 1.21, 27.84], [3.73, 3.61, 27.91], [3.73, 8.83, 27.73], [2.27, 6.27, 27.81], [0.84, 8.82, 27.79], [5.09, 2.87, 26.96], [2.24, 7.8, 26.53], [3.56, 5.29, 26.65], [5.09, 8.19, 26.75], [0.96, 5.27, 26.8], [0.8, 0.34, 26.9], [2.3, 2.94, 26.76], [3.88, 0.31, 26.73], [5.08, 6.43, 26.22], [2.32, 1.01, 26.08], [2.24, 4.44, 25.88]], "largest_force_eV_per_A": 0.068}, "notes_on_the_results": {"warnings": ["The slab of MgAl₂O₄ carries a field, by which its levels are put 0.68 eV lower at the interface than in its middle. The values are less sure for that.", "Alone, the slab of MgAl₂O₄ has states deep in its gap, as a face that isn't fully reconstructed does. Its bare levels, the dipole and the work may therefore be far from a real surface's, and so may the line-up where the crystals hardly bond."]}, "run_times": ["structure search with the learned potential PET-MAD and D3 (208 atoms): 740 s on 16 vCPUs (Intel Xeon).", "r²SCAN+rVV10 potentials and edges of a bulk crystal in our DFT code, 2 runs (8 to 14 atoms): 4 s each on 16 vCPUs (AMD EPYC).", "HSE06 band edges of a bulk crystal in our DFT code, 2 runs (8 to 14 atoms): 8 to 11 s each on 16 vCPUs (AMD EPYC, Intel Xeon).", "r²SCAN+rVV10 relaxation of a slab in our DFT code, 3 runs (96 to 208 atoms): 75 to 411 s each on 16 vCPUs (AMD EPYC, Intel Xeon).", "r²SCAN+rVV10 single point of a slab in our DFT code, 3 runs (96 to 208 atoms): 20 to 141 s each on 16 vCPUs (AMD EPYC)."]}